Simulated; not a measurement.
{"material": "P4₁2₁2 SiO₂(001) on Fm-3m NaI(100)", "family": "junctions of semiconductors and insulators", "design": {"substrate": "NaI", "film": "SiO2 P4_12_12", "fit": 1}, "method": "One abrupt interface between two stoichiometric slabs in vacuum, at 0 K, with the film strained to the substrate. Each crystal was relaxed beforehand in r²SCAN+rVV10 in VASP. The learned potential PET-MAD ranked its faces and endings, and with D3 chose the arrangement, and but for a ferromagnet set the film's thinning and inner displacements and each slab's far face, which DFT holds as they are. r²SCAN+rVV10 in our DFT code (PAW, 480 eV, dipole correction) relaxed up to 6 Å on each side of the interface, and the same atoms of each slab alone, for up to three pairs of endings. The values are those of the pair with the highest work of separation less what its two cuts cost in the potential. Band edges are those of the unstrained bulk crystals in HSE06, plus any spin–orbit shift from r²SCAN in VASP, lined up by the atoms' potentials in each slab's middle, and followed to the interface along any field there.", "check_against_measurements": {"summary": "The valence offsets were compared with published measurements on 103 pairs, whatever face was measured, and the conduction offsets on 40, many of them derived from measured gaps. They were 0.91 and 0.93 eV off (root mean square). Half of the valence offsets were within 0.38 eV, but 19 missed by over 1 eV, and the worst by 3.9 eV. Sorted afterwards, those with a face that is said to be made neutral by a partly filled plane, or with a warning of a field, did no better than predicting no change, and those with a gap of over 6 eV were about 1.2 eV off. The work and the dipole are unchecked. About a fifth of the library was added after this comparison: most of its magnets, ordered alloys and semimetals, every crystal of over 24 atoms, and those with Pr, Nd or a noble gas.", "properties": {"valence offset": {"bar": "missed, with a mean error in a change of 0.92 eV, against a bar of 0.35 and 1.76 for predicting no change", "least_change_taken_as_resolved": "0.95 eV"}, "conduction offset": {"bar": "missed, with a mean error in a change of 0.70 eV, against a bar of 0.35 and 1.42 for predicting no change", "least_change_taken_as_resolved": "0.95 eV"}}}, "warnings": ["Nothing tests whether the two crystals would react, or whether this interface could be grown. Other faces, endings or oxygen contents can give very different values."], "caution": "Some of these results are doubtful; see the notes after them.", "substrate": {"formula": "NaI", "space_group": "Fm-3m", "lattice_lengths_A": [6.381, 6.381, 6.381], "face": "(100)", "cells_in_the_ending": 1, "outer_planes_before_relaxing": "NaI, NaI at 3.2 Å", "hse06_gap_eV": 4.47, "spin_orbit_coupling_included": true, "bare_ionisation_energy_eV": 6.15, "bare_electron_affinity_eV": 1.68}, "film": {"formula": "SiO2", "space_group": "P4_12_12", "lattice_lengths_A": [4.954, 4.954, 6.855], "face": "(001)", "cells_in_the_ending": 1, "outer_planes_before_relaxing": "O, Si at 1.3 Å, O at 1.7 Å, O at 2.5 Å", "hse06_gap_eV": 7.56, "spin_orbit_coupling_included": false, "bare_ionisation_energy_eV": 9.49, "bare_electron_affinity_eV": 1.93}, "fit": "4 cells of SiO₂(001) on 5 of NaI(100), with [010] along [01-3], in 101.8 Å² and 192 atoms; the film is strained by +1.8% and +1.8% in the plane and −0.7% along its normal", "values": {"valence_offset_eV": -2.77, "conduction_offset_eV": 0.32, "work_of_separation_J_per_m2": 0.05, "shortest_distance_across_A": 2.14, "interface_dipole_eV": 0.58, "alignment": "straddling (type I), with the lower conduction edge in NaI and the higher valence edge in NaI"}, "standard_errors": {}, "definitions": {"valence_offset_eV": "The film's valence edge less the substrate's.", "conduction_offset_eV": "The film's conduction edge less the substrate's.", "work_of_separation_J_per_m2": "The energy to part the interface into two relaxed slabs, with the film still strained.", "shortest_distance_across_A": "The shortest distance between an atom of the substrate and one of the film.", "interface_dipole_eV": "How far joining raises the film's levels against the substrate's, from where a common vacuum level puts them."}, "search": ["the learned potential PET-MAD, with D3's dispersion, relaxed 32 placings of 2 pairs of endings, and has a work of separation of 0.55 J/m² for this one", "NaI ends, before relaxing and in one cell of its face, in NaI, NaI at 3.2 Å", "SiO₂ ends, before relaxing and in one cell of its face, in O, Si at 1.3 Å, O at 1.7 Å, O at 2.5 Å"], "other_endings": ["in the same DFT with SiO₂ ending in O, Si at 0.4 Å, O at 0.9 Å, O at 1.7 Å, which ranks 0.13 J/m² behind: valence offset −2.77 eV, conduction offset +0.32 eV, dipole +0.56 eV and work of separation 0.05 J/m²"], "bonding": "shortest distance across 2.14 Å (O–Na, the film's atom first); contacts within 1.17 times their covalent radii and 0.7 Å of both atoms' shortest: O–Na 3.9 per nm² at 2.14–2.26 Å, Si–I 2.0 per nm² at 2.47–2.49 Å", "structure": {"cell_A": [[4.512, 9.024, 0.0], [-9.024, 4.512, 0.0], [0.0, 0.0, 50.4]], "symbols": "Na I Na I Na I Na I Na I Na I Na I Na I Na I Na I Na I Na I Na I Na I Na I Na I Na I Na I Na I Na I Na I Na I Na I Na I Na I Na I Na I Na I Na I Na I O Si O O Si O O Si O O Si O O Si O O Si O O Si O O Si O O Si O O Si O O Si O O Si O O Si O O Si O O Si O O Si O O Si O O Si O O Si O O Si O O Si O O Si O O Si O O Si O O Si O O Si O O Si O O Si O O Si O O Si O O Si O O Si O O Si O O Si O O Si O O Si O O Si O O Si O O Si O O Si O O Si O O Si O O Si O O Si O", "substrate_atoms": 60, "positions_from_the_learned_potential_A": [[-2.25, 6.77, 6.82], [-4.51, 4.51, 6.65], [-4.5, 4.52, 9.86], [-2.25, 6.77, 9.93], [-2.26, 6.77, 13.08], [-4.51, 4.51, 13.08], [-4.51, 4.51, 16.27], [-2.26, 6.77, 16.27], [-2.22, 6.8, 19.63], [-4.5, 4.6, 19.46], [-4.58, 4.76, 22.59], [-2.57, 7.01, 22.9], [-2.25, 11.28, 6.82], [-4.51, 9.02, 6.65], [-4.5, 9.03, 9.86], [-2.25, 11.28, 9.93], [-2.26, 11.28, 13.08], [-4.51, 9.02, 13.08], [-4.51, 9.02, 16.27], [-2.26, 11.28, 16.27], [-2.28, 11.28, 19.44], [-4.49, 8.99, 19.44], [-4.21, 9.53, 23.44], [-1.84, 11.37, 22.43], [-6.76, 6.77, 6.82], [-9.02, 4.51, 6.65], [-9.01, 4.52, 9.86], [-6.77, 6.77, 9.93], [-6.77, 6.77, 13.08], [0.0, 0.0, 13.08], [0.0, 0.0, 16.27], [-6.77, 6.77, 16.27], [-6.82, 6.87, 19.37], [-0.01, 0.06, 19.71], [-4.73, 12.63, 23.09], [-7.19, 6.13, 23.9], [2.26, 6.77, 6.82], [0.01, 4.51, 6.65], [0.01, 4.52, 9.86], [2.26, 6.77, 9.93], [2.26, 6.77, 13.08], [0.0, 4.51, 13.08], [0.0, 4.51, 16.27], [2.26, 6.77, 16.27], [2.24, 6.65, 19.45], [-0.11, 4.45, 19.4], [0.06, 6.59, 24.69], [2.01, 6.16, 22.44], [-2.25, 2.26, 6.82], [0.01, 9.02, 6.65], [0.01, 9.03, 9.86], [-2.25, 2.26, 9.93], [-2.26, 2.26, 13.08], [0.0, 9.02, 13.08], [0.0, 9.02, 16.27], [-2.26, 2.26, 16.27], [-2.25, 2.26, 19.33], [0.09, 9.02, 19.43], [-0.04, 8.96, 22.59], [-2.13, 2.98, 23.66], [-8.19, 4.23, 43.75], [4.14, 9.01, 42.87], [0.64, 3.53, 42.56], [-0.56, 1.25, 41.9], [0.36, 2.48, 41.36], [-7.24, 6.44, 40.85], [-0.41, 3.18, 40.14], [-6.19, 6.29, 39.63], [-3.43, 12.26, 39.17], [-6.9, 5.53, 38.39], [-7.76, 4.25, 37.92], [-0.2, 0.25, 37.46], [-7.02, 3.53, 36.69], [3.29, 9.43, 36.22], [0.52, 3.46, 35.75], [-0.5, 1.15, 34.98], [0.36, 2.43, 34.52], [-7.2, 6.44, 34.05], [-0.38, 3.15, 33.28], [-6.17, 6.28, 32.82], [-3.41, 12.25, 32.35], [-6.9, 5.53, 31.58], [-7.76, 4.25, 31.12], [-0.23, 0.24, 30.76], [-7.01, 3.6, 29.85], [3.25, 9.39, 29.53], [0.51, 3.5, 28.83], [-0.46, 1.05, 28.31], [0.27, 2.35, 27.74], [-7.33, 6.39, 27.14], [-0.65, 2.89, 26.51], [-6.8, 5.21, 26.18], [-7.53, 3.82, 26.41], [-5.94, 8.74, 43.75], [1.89, 4.49, 42.87], [2.9, 8.04, 42.56], [1.7, 5.77, 41.9], [2.61, 6.99, 41.36], [-4.98, 10.95, 40.85], [1.84, 7.69, 40.14], [-3.94, 10.8, 39.63], [-5.68, 7.75, 39.17], [-4.64, 10.04, 38.39], [-5.51, 8.76, 37.92], [2.06, 4.76, 37.46], [-4.76, 8.04, 36.69], [1.03, 4.92, 36.22], [2.78, 7.97, 35.75], [1.75, 5.66, 34.98], [2.62, 6.94, 34.52], [-4.94, 10.95, 34.05], [1.88, 7.67, 33.28], [-3.92, 10.79, 32.82], [-5.67, 7.74, 32.35], [-4.64, 10.04, 31.58], [-5.51, 8.76, 31.12], [2.07, 4.72, 30.59], [-4.74, 8.0, 29.89], [1.05, 4.94, 29.36], [2.67, 7.94, 29.14], [1.78, 5.7, 28.13], [2.62, 7.05, 27.78], [-4.89, 11.23, 27.38], [1.85, 7.85, 26.62], [-3.77, 11.37, 26.18], [-4.37, 11.26, 24.75], [-3.68, 1.97, 43.75], [-0.37, 11.26, 42.87], [-3.87, 5.78, 42.56], [-5.07, 3.51, 41.9], [-4.16, 4.73, 41.36], [-2.73, 4.19, 40.85], [-4.92, 5.44, 40.14], [-1.68, 4.03, 39.63], [1.08, 10.0, 39.17], [-2.39, 3.28, 38.39], [-3.25, 1.99, 37.92], [-4.71, 2.5, 37.46], [-2.51, 1.27, 36.69], [-1.23, 11.69, 36.22], [-3.99, 5.71, 35.75], [-5.01, 3.41, 34.98], [-4.15, 4.69, 34.52], [-2.69, 4.18, 34.05], [-4.89, 5.41, 33.28], [-1.66, 4.02, 32.82], [1.1, 9.99, 32.35], [-2.39, 3.28, 31.58], [-3.25, 1.99, 31.12], [-4.72, 2.53, 30.71], [-2.52, 1.31, 29.86], [-1.22, 11.72, 29.47], [-3.9, 5.82, 28.6], [-4.93, 3.42, 28.26], [-4.22, 4.66, 27.54], [-2.89, 4.13, 26.78], [-5.2, 5.16, 26.35], [-2.22, 2.82, 26.12], [1.56, 10.49, 26.5], [-1.43, 6.48, 43.75], [-2.62, 6.75, 42.87], [-1.61, 10.29, 42.56], [-2.81, 8.02, 41.9], [-1.9, 9.25, 41.36], [-0.47, 8.7, 40.85], [-2.67, 9.95, 40.14], [0.57, 8.54, 39.63], [-1.17, 5.49, 39.17], [-0.13, 7.79, 38.39], [-1.0, 6.51, 37.92], [-2.45, 7.01, 37.46], [-0.25, 5.78, 36.69], [-3.48, 7.17, 36.22], [-1.73, 10.23, 35.75], [-2.76, 7.92, 34.98], [-1.89, 9.2, 34.52], [-0.43, 8.69, 34.05], [-2.64, 9.92, 33.28], [0.59, 8.53, 32.82], [-1.16, 5.48, 32.35], [-0.13, 7.79, 31.58], [-1.0, 6.51, 31.12], [-2.43, 6.96, 30.52], [-0.21, 5.78, 29.89], [-3.45, 7.24, 29.29], [-1.75, 10.28, 29.02], [-2.77, 8.09, 28.1], [-1.91, 9.39, 27.67], [-0.44, 8.92, 27.2], [-2.64, 10.24, 26.52], [0.81, 9.04, 26.15], [0.42, 8.81, 24.67]], "relaxed_positions_A": [[-2.25, 6.77, 6.82], [-4.51, 4.51, 6.65], [-4.5, 4.52, 9.86], [-2.25, 6.77, 9.93], [-2.26, 6.77, 13.08], [-4.51, 4.51, 13.08], [-4.51, 4.51, 16.27], [-2.26, 6.77, 16.27], [-2.22, 6.81, 19.61], [-4.51, 4.6, 19.48], [-4.58, 4.75, 22.61], [-2.55, 7.0, 22.91], [-2.25, 11.28, 6.82], [-4.51, 9.02, 6.65], [-4.5, 9.03, 9.86], [-2.25, 11.28, 9.93], [-2.26, 11.28, 13.08], [-4.51, 9.02, 13.08], [-4.51, 9.02, 16.27], [-2.26, 11.28, 16.27], [-2.28, 11.28, 19.46], [-4.5, 9.0, 19.45], [-4.22, 9.52, 23.47], [-1.84, 11.35, 22.47], [-6.76, 6.77, 6.82], [-9.02, 4.51, 6.65], [-9.01, 4.52, 9.86], [-6.77, 6.77, 9.93], [-6.77, 6.77, 13.08], [0.0, 0.0, 13.08], [0.0, 0.0, 16.27], [-6.77, 6.77, 16.27], [-6.82, 6.86, 19.37], [-0.03, 0.06, 19.77], [-4.71, 12.65, 23.1], [-7.2, 6.14, 23.92], [2.26, 6.77, 6.82], [0.01, 4.51, 6.65], [0.01, 4.52, 9.86], [2.26, 6.77, 9.93], [2.26, 6.77, 13.08], [0.0, 4.51, 13.08], [0.0, 4.51, 16.27], [2.26, 6.77, 16.27], [2.24, 6.67, 19.44], [-0.11, 4.45, 19.42], [0.07, 6.57, 24.69], [2.01, 6.18, 22.45], [-2.25, 2.26, 6.82], [0.01, 9.02, 6.65], [0.01, 9.03, 9.86], [-2.25, 2.26, 9.93], [-2.26, 2.26, 13.08], [0.0, 9.02, 13.08], [0.0, 9.02, 16.27], [-2.26, 2.26, 16.27], [-2.27, 2.27, 19.34], [0.08, 9.02, 19.44], [0.03, 8.97, 22.59], [-2.13, 2.97, 23.66], [-8.19, 4.23, 43.75], [4.14, 9.01, 42.87], [0.64, 3.53, 42.57], [-0.56, 1.26, 41.9], [0.36, 2.48, 41.37], [-7.24, 6.44, 40.85], [-0.41, 3.18, 40.14], [-6.19, 6.29, 39.63], [-3.43, 12.26, 39.17], [-6.9, 5.53, 38.39], [-7.76, 4.25, 37.92], [-0.2, 0.25, 37.46], [-7.02, 3.53, 36.69], [3.29, 9.43, 36.22], [0.52, 3.46, 35.76], [-0.5, 1.15, 34.99], [0.36, 2.43, 34.52], [-7.2, 6.44, 34.06], [-0.38, 3.16, 33.29], [-6.17, 6.28, 32.82], [-3.41, 12.25, 32.35], [-6.9, 5.53, 31.58], [-7.76, 4.25, 31.12], [-0.23, 0.25, 30.77], [-7.02, 3.59, 29.86], [3.25, 9.39, 29.54], [0.51, 3.5, 28.84], [-0.46, 1.04, 28.31], [0.27, 2.35, 27.75], [-7.32, 6.4, 27.16], [-0.65, 2.88, 26.52], [-6.8, 5.22, 26.19], [-7.53, 3.83, 26.44], [-5.94, 8.74, 43.75], [1.89, 4.5, 42.87], [2.9, 8.04, 42.57], [1.7, 5.77, 41.9], [2.61, 6.99, 41.37], [-4.98, 10.96, 40.85], [1.85, 7.69, 40.14], [-3.94, 10.8, 39.63], [-5.68, 7.75, 39.17], [-4.64, 10.05, 38.39], [-5.51, 8.77, 37.92], [2.06, 4.76, 37.46], [-4.76, 8.04, 36.69], [1.03, 4.92, 36.22], [2.78, 7.97, 35.76], [1.75, 5.67, 34.99], [2.62, 6.94, 34.52], [-4.94, 10.95, 34.06], [1.88, 7.67, 33.29], [-3.92, 10.79, 32.82], [-5.67, 7.74, 32.35], [-4.64, 10.05, 31.58], [-5.51, 8.77, 31.12], [2.06, 4.72, 30.61], [-4.74, 8.0, 29.89], [1.05, 4.94, 29.37], [2.68, 7.93, 29.16], [1.8, 5.68, 28.15], [2.63, 7.05, 27.8], [-4.88, 11.23, 27.4], [1.85, 7.84, 26.65], [-3.77, 11.38, 26.19], [-4.38, 11.28, 24.77], [-3.68, 1.97, 43.75], [-0.37, 11.26, 42.87], [-3.87, 5.78, 42.57], [-5.07, 3.51, 41.9], [-4.16, 4.74, 41.37], [-2.73, 4.19, 40.85], [-4.92, 5.44, 40.14], [-1.68, 4.03, 39.63], [1.08, 10.01, 39.17], [-2.39, 3.28, 38.39], [-3.25, 2.0, 37.92], [-4.71, 2.5, 37.46], [-2.51, 1.27, 36.69], [-1.23, 11.69, 36.22], [-3.99, 5.72, 35.76], [-5.01, 3.41, 34.99], [-4.15, 4.69, 34.52], [-2.69, 4.18, 34.06], [-4.89, 5.41, 33.29], [-1.66, 4.02, 32.82], [1.1, 9.99, 32.35], [-2.39, 3.28, 31.58], [-3.25, 2.0, 31.12], [-4.72, 2.54, 30.72], [-2.52, 1.31, 29.87], [-1.21, 11.72, 29.47], [-3.89, 5.82, 28.62], [-4.93, 3.41, 28.26], [-4.22, 4.66, 27.55], [-2.88, 4.12, 26.8], [-5.2, 5.17, 26.35], [-2.21, 2.81, 26.13], [1.56, 10.48, 26.53], [-1.43, 6.49, 43.75], [-2.62, 6.75, 42.87], [-1.61, 10.3, 42.57], [-2.81, 8.03, 41.9], [-1.9, 9.25, 41.37], [-0.47, 8.7, 40.85], [-2.67, 9.95, 40.14], [0.57, 8.54, 39.63], [-1.17, 5.49, 39.17], [-0.13, 7.79, 38.39], [-0.99, 6.51, 37.92], [-2.45, 7.02, 37.46], [-0.25, 5.78, 36.69], [-3.48, 7.18, 36.22], [-1.73, 10.23, 35.76], [-2.76, 7.92, 34.99], [-1.89, 9.2, 34.52], [-0.43, 8.69, 34.06], [-2.64, 9.93, 33.29], [0.6, 8.53, 32.82], [-1.16, 5.48, 32.35], [-0.13, 7.79, 31.58], [-0.99, 6.51, 31.12], [-2.43, 6.96, 30.53], [-0.21, 5.78, 29.89], [-3.45, 7.23, 29.29], [-1.74, 10.28, 29.03], [-2.77, 8.09, 28.11], [-1.9, 9.39, 27.69], [-0.44, 8.92, 27.22], [-2.64, 10.24, 26.53], [0.82, 9.04, 26.18], [0.42, 8.8, 24.69]], "largest_force_eV_per_A": 0.041}, "notes_on_the_results": {"known_limit": "The crystals have begun to react or mix, which the values include, where atoms have lost at least half of their shortest bonds to their own crystal and are bonded to the other: 2 I of NaI (from Na to Si) and 1 Na of NaI (from I to O). Where a line on other endings gives only their values, their warnings weren't printed. Such an ending may have a field, charge in its bands, next to no gap or rearranged atoms, as about half of those in a test of junctions did. Our DFT code often warns that a k-mesh, which is shifted off Γ, lacks the crystal's symmetry. For 107 bulk crystals with that warning, the HSE06 gaps were within 0.1 eV of VASP's. Its effect on the slabs is untested.", "warnings": ["The interface has rearranged, moving an atom of Na in NaI by 2.9 Å and an atom of O in SiO₂ by 2.6 Å. The work includes that, and another search could end elsewhere."]}, "run_times": ["structure search with the learned potential PET-MAD and D3 (192 atoms): 841 s on 16 vCPUs (AMD EPYC).", "r²SCAN+rVV10 potentials and edges of a bulk crystal in our DFT code, 2 runs (2 to 12 atoms): 4 to 7 s each on 16 vCPUs (AMD EPYC, Intel Xeon).", "HSE06 band edges of a bulk crystal in our DFT code, 2 runs (2 to 12 atoms): 5 to 8 s each on 16 vCPUs (AMD EPYC).", "r²SCAN+rVV10 relaxation of a slab in our DFT code, 5 runs (60 to 192 atoms): 25 to 276 s each on 16 vCPUs (AMD EPYC).", "r²SCAN+rVV10 single point of a slab in our DFT code, 5 runs (60 to 192 atoms): 22 to 107 s each on 16 vCPUs (AMD EPYC, Intel Xeon)."]}